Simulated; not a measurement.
{"property": "how strain changes a point defect's energies", "host": "bixbyite In2O3", "formula": "In2O3", "defect": "Mg on a site of In", "symbol": "Mg_In", "method": "Plane-wave PAW DFT, in a supercell of 160 sites with one k-point away from Γ, Gaussian smearing of 0.01 eV and no symmetry, at 0 K and without vibrations, dispersion or spin–orbit coupling. Each charge starts from its own lowest site, structure and spin, which a search of many sites, rebonded shapes and random moves had found in r²SCAN and HSE06, without strain and with an older build. HSE06 relaxed the atoms to 0.005 eV/Å without strain, and to 0.01 at each strain of the series. DD-r²SCAN and r²SCAN each moved the atoms again, without strain. Each method has its own lattice and elastic constants, and its cutoff's middle is 510 eV in HSE06, 570 eV in DD-r²SCAN and 570 eV in r²SCAN. DD-r²SCAN is a dielectric-dependent global hybrid on r²SCAN, whose 23.2% of exact exchange is the inverse of r²SCAN's optical permittivity. Each relaxed cell was searched for lower electronic states. A strained one starts from the unstrained structure and magnetic order, so another form may come lower under strain. Dipoles come from the stress less the perfect supercell's, averaged over the defect's own symmetry. Charged formation energies have Kumagai and Oba's correction, with r²SCAN's static permittivity and its slope in the strain. Their dipoles take the band edge's own slope, in place of the program's estimated offset.", "known_error": "Against measurements, and as a share of their mean size, HSE06 missed the volumes of 12 dopants in Si, Ge, GaAs and diamond by 20% on average, the pressure shifts of 16 levels in Si, Ge, GaAs and InP by 19%, and the traceless dipoles of 6 defects in Si and diamond by 26%, with every clear sign right. Most of those levels' shifts are largely the band's own. No other host was checked, and so no oxide or nitride.", "definitions": "Strain and stress are positive in tension. The conventional cell's a lies along x and its b in the plane of x and y, and tensors are listed as xx, yy, zz, yz, xz and xy. The elastic dipole is minus the formation energy's slope in the strain, with the atoms' chemical potentials fixed. The relaxation volume is that energy's slope in the pressure, where 1 Å³ is 6.24 meV/GPa. It's the crystal's change of volume at a fixed number of sites. An atom's listed neighbours are only its nearest, and may leave out bonds that are over about a tenth longer. A charged defect's values depend on where its electrons go, and have the Fermi level tied to the valence band's top unless they name the conduction band. Where a strain splits either edge, dipoles and slopes take its mean, while the series takes the highest valence state and the lowest conduction one. Under biaxial strain the crystal is a film on the named plane with a free face, and under uniaxial stress a bar along the named direction with free sides, both by linear elasticity. Slopes are for the printed orientation under each equivalent plane or direction. The series takes at each sign the one that lowers the energy most, as if the defect could turn. The values hold only for the printed form and its copies under the host's symmetry. Any form on an unlike site or along an unlike bond wasn't strained, though it can lie close in energy and have slopes of the other sign.", "notes": ["By the search it can also take the charge 0 and +1, at which it wasn't strained."], "host_crystal": {"space_group": "Ia-3", "a_b_c_Å": {"HSE06": [10.139, 10.139, 10.139], "DD-r²SCAN": [10.079, 10.079, 10.079], "r²SCAN": [10.157, 10.157, 10.157]}, "volume_per_atom_Å3": {"HSE06": 13.03, "DD-r²SCAN": 12.8, "r²SCAN": 13.1}, "bulk_modulus_GPa": {"HSE06": 171, "DD-r²SCAN": 186, "r²SCAN": 169}, "elastic_constants_in_HSE06_GPa": {"C11": 260, "C12": 127, "C44": 67}, "band_gap_eV": {"HSE06": 2.64, "DD-r²SCAN": 3.67, "r²SCAN": 1.67}, "gap_under_pressure_meV_per_GPa": {"HSE06": 37.1, "DD-r²SCAN": 35.6, "r²SCAN": 33.7}, "dipole_to_add_per_unit_charge_for_the_conduction_band_in_HSE06_eV": [6.3, 6.3, 6.3, 0.0, 0.0, 0.0]}, "states": [{"charge": -1, "net_spin_μB": 0, "structure_in_HSE06": {"point_group_within_0.1_Å": "-3", "in_words": "One Mg has 6 O at 2.16 Å, and lies on a site of In, which in the perfect crystal has 6 neighbours at a mean 2.18 Å.", "nearest_atoms_Å": ["Mg 0.00 0.00 0.00", "O -1.34 -1.40 -0.95", "O 0.95 -1.34 1.40", "O -0.95 1.34 -1.40", "O -1.40 0.95 1.34", "O 1.34 1.40 0.95", "O 1.40 -0.95 -1.34"]}, "Bader_charges_and_volumes_in_HSE06": "Mg +1.76 e and 5.0 Å³; the perfect host's In +1.97 e and 12.1 Å³; the perfect host's O -1.32 e and 13.6 Å³", "elastic_dipole_eV": {"HSE06": [-4.0, -4.0, -4.0, -0.2, -0.2, 0.2], "DD-r²SCAN": [-4.3, -4.3, -4.3, -0.3, -0.3, 0.3], "r²SCAN": [-4.5, -4.5, -4.5, -0.2, -0.2, 0.2]}, "relaxation_volume_Å3": {"HSE06": -3.7, "DD-r²SCAN": -3.7, "r²SCAN": -4.3}, "relaxation_volume_with_the_Fermi_level_at_the_conduction_band_Å3": {"HSE06": -9.7, "DD-r²SCAN": -9.4, "r²SCAN": -9.7}, "slopes_of_the_formation_energy": {"meV_per_%_of_biaxial_strain": {"(0 0 1), (0 1 0), (1 0 0)": {"HSE06": 41, "DD-r²SCAN": 43, "r²SCAN": 45}}, "meV_per_%_of_strain_under_uniaxial_stress": {"[1 1 0], [1 0 -1], [0 1 -1]": {"HSE06": 11, "DD-r²SCAN": 11, "r²SCAN": 13}, "[1 -1 0], [1 0 1], [0 1 1]": {"HSE06": 16, "DD-r²SCAN": 18, "r²SCAN": 17}}}}], "agreement_of_the_methods": "Each of the defect's volumes and slopes has 3 methods. Of the 5 that aren't close to zero, they agree on every sign, and their range is a median 12% of the largest size.", "series_in_HSE06": {"hydrostatic_pressure": {"volume_change_%": [-1.5, 0.0, 1.5], "pressure_GPa": [2.66, 0.0, -2.47], "band_gap_eV": [2.734, 2.637, 2.543], "charge_-1": {"change_in_formation_energy_meV": [-64, 0, 55], "mean_distance_from_Mg_to_its_6_nearest_O_Å": [2.141, 2.158, 2.174]}}, "biaxial_strain_on_(0 0 1)_unless_another_is_named": {"strain_%": [-2.0, -1.0, 0.0, 1.0, 2.0], "stress_GPa": [-5.54, -2.7, 0.0, 2.56, 4.99], "volume_change_per_unit_strain": 1.02, "band_gap_eV": [2.72, 2.685, 2.637, 2.558, 2.467], "rise_of_the_valence_top_beyond_its_mean_slope_meV": [38, 15, 0, 13, 33], "charge_-1": {"change_in_formation_energy_meV": [-129, -58, 0, 25, 36], "mean_distance_from_Mg_to_its_6_nearest_O_Å": [2.137, 2.147, 2.158, 2.169, 2.181]}}, "uniaxial_stress_along_[1 1 0]_unless_another_is_named": {"strain_%": [-1.0, 0.0, 1.0], "stress_GPa": [-1.81, 0.0, 1.74], "volume_change_per_unit_strain": 0.35, "band_gap_eV": [2.654, 2.637, 2.612], "rise_of_the_valence_top_beyond_its_mean_slope_meV": [5, 0, 3], "charge_-1": {"direction": ["[1 -1 0]", null, "[1 1 0]"], "change_in_formation_energy_meV": [-23, 0, 7], "mean_distance_from_Mg_to_its_6_nearest_O_Å": [2.154, 2.158, 2.161]}}}, "run_times": ["HSE06 relaxation and search for lower states of the perfect supercell, in the DFT code (160 atoms): 33 s on one H200.", "HSE06 relaxation and search for lower states, in the DFT code (160 atoms): 31 s on one H200.", "HSE06 relaxations and searches for lower states under strain of the perfect supercell, in the DFT code (160 atoms): 53 s on one H100.", "HSE06 relaxations and searches for lower states under strain of the perfect supercell, in the DFT code, 3 runs (160 atoms): 62 to 116 s each on one H200.", "HSE06 relaxations and searches for lower states under strain, in the DFT code (160 atoms): 227 s on one H200.", "DD-r²SCAN relaxation and search for lower states of the perfect supercell, in the DFT code (160 atoms): 50 s on one H100.", "DD-r²SCAN relaxation and search for lower states, in the DFT code (160 atoms): 40 s on one H200.", "r²SCAN relaxation and search for lower states of the perfect supercell, in the DFT code (160 atoms): 91 s on 16 vCPUs (AMD EPYC).", "r²SCAN relaxation and search for lower states, in the DFT code (160 atoms): 145 s on 16 vCPUs (AMD EPYC)."]}